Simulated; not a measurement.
{"material": "P3₁21 GeO₂(10-10) on Pnma LaInO₃(110)", "family": "junctions of semiconductors and insulators", "design": {"substrate": "LaInO3", "film": "GeO2 P3_121", "fit": 1}, "method": "One abrupt interface between two stoichiometric slabs in vacuum, at 0 K, with the film strained to the substrate. Indices are on the axes of each space group's standard setting. Each crystal was relaxed beforehand in r²SCAN+rVV10 in VASP. The learned potential PET-MAD ranked its faces and endings, and with D3 chose the arrangement, and but for magnetic metals and some other magnets set the film's thinning and inner displacements and each slab's far face, which DFT holds as they are. r²SCAN+rVV10 in our DFT code (PAW, 480 eV, dipole correction) relaxed up to 6 Å on each side of the interface, and the same atoms of each slab alone, for up to three pairs of endings. The values are those of the pair with the highest work of separation less the cost of its two cuts, which is the potential's less what the bare slabs gain in DFT. That pair's bare film is then compared, by its shape, with a table, made once beforehand, of the substrates that this library's calculations relaxed for the same cut of its face. Here the most like of them lies clearly above the lowest in a cell that tiles this one, of those with no more paired anions. So the film is also started from that lowest slab, strained to fit, and relaxed and run in the same way as the search's. It ends 0.61 J/m² lower, so the work of separation, the film's bare levels and the dipole are that film's. The field that carries the film's band edges to the interface in the joined cell is still fitted with the search's own film. Band edges are those of the unstrained bulk crystals in HSE06, plus any spin–orbit shift, lined up by the atoms' potentials in each slab's middle, and followed to the interface along any field there. The spin–orbit shifts of LaInO₃ and GeO₂ are from r²SCAN in VASP.", "check_against_measurements": {"summary": "The valence offsets were compared with published measurements on 103 pairs, whatever face was measured, and the conduction offsets on 40, many of them derived from measured gaps. They were 0.91 and 0.93 eV off (root mean square). Half of the valence offsets were within 0.38 eV, but 19 missed by over 1 eV, and the worst by 3.9 eV. Sorted afterwards, those with a face that is said to be made neutral by a partly filled plane, or with a warning of a field, did no better than predicting no change, and those with a gap of over 6 eV were about 1.2 eV off. The work and the dipole are unchecked. About a fifth of the library was added after this comparison: most of its magnets, ordered alloys and semimetals, every crystal of over 24 atoms, and those with Pr, Nd or a noble gas.", "properties": {"valence offset": {"bar": "missed, with a mean error in a change of 0.92 eV, against a bar of 0.35 and 1.76 for predicting no change", "least_change_taken_as_resolved": "0.95 eV"}, "conduction offset": {"bar": "missed, with a mean error in a change of 0.70 eV, against a bar of 0.35 and 1.42 for predicting no change", "least_change_taken_as_resolved": "0.95 eV"}}}, "warnings": ["Nothing tests how far the two crystals would react in time, or whether this interface could be grown. Other faces, endings or oxygen contents can give very different values."], "caution": "Some of these results are doubtful; see the notes after them.", "substrate": {"formula": "LaInO3", "space_group": "Pnma", "lattice_lengths_A": [5.941, 8.227, 5.723], "face": "(110)", "cells_in_the_ending": 1, "outer_planes_before_relaxing": "La, O₂ at 0.4 Å, O at 0.8 Å, In₂ at 1.5 Å (the cut goes through a plane of LaO₄, and leaves it partly filled, with O₂)", "on_the_relaxed_bare_face": "each element's outermost atom lies at a depth of 0.0 Å for La, 0.1 Å for O and 1.3 Å for In", "hse06_gap_eV": 4.35, "r2scan_rvv10_gap_without_spin_orbit_coupling_eV": 3.51, "spin_orbit_coupling_included": true, "bare_ionisation_energy_eV": 5.93, "bare_electron_affinity_eV": 1.58}, "film": {"formula": "GeO2", "space_group": "P3_121", "lattice_lengths_A": [4.927, 4.927, 5.651], "face": "(10-10)", "cells_in_the_ending": 1, "outer_planes_before_relaxing": "O, GeO at 0.5 Å, GeO at 1.2 Å, O at 1.6 Å", "on_the_relaxed_bare_face": "each element's outermost atom lies at a depth of 0.0 Å for O and 0.6 Å for Ge", "note": "The lattice lengths are the unstrained crystal's, and the bare levels the strained film's.", "hse06_gap_eV": 5.43, "r2scan_rvv10_gap_without_spin_orbit_coupling_eV": 4.14, "spin_orbit_coupling_included": true, "bare_ionisation_energy_eV": 9.63, "bare_electron_affinity_eV": 4.2}, "fit": "2 cells of GeO₂(10-10) on 1 of LaInO₃(110), with [0001] along [001], in 58.1 Å² and 170 atoms; the film is strained by +3.0% and +1.3% in the plane and −1.3% along its normal", "values": {"valence_offset_eV": -2.03, "conduction_offset_eV": -0.95, "work_of_separation_J_per_m2": 1.91, "shortest_distance_across_A": 1.75, "interface_dipole_eV": 1.67, "alignment": "staggered (type II), with the lower conduction edge in GeO₂ and the higher valence edge in LaInO₃"}, "standard_errors": {"valence_offset_eV": 0.5, "conduction_offset_eV": 0.5, "work_of_separation_J_per_m2": 0.01, "shortest_distance_across_A": 0.01, "interface_dipole_eV": 0.01}, "definitions": {"valence_offset_eV": "The film's valence edge less the substrate's.", "conduction_offset_eV": "The film's conduction edge less the substrate's.", "work_of_separation_J_per_m2": "The energy to part the interface into two relaxed slabs, with the film still strained.", "shortest_distance_across_A": "The shortest distance between an atom of the substrate and one of the film.", "interface_dipole_eV": "How far joining raises the film's levels against the substrate's, from where a common vacuum level puts them.", "standard_errors": "Rough allowances for tied endings or joined cells, a field in a slab, charge in r²SCAN's bands or a semimetal's gap on the k-mesh. They aren't statistical, and leave out the method's own error."}, "search": ["the learned potential PET-MAD, with D3's dispersion, relaxed 128 placings of 4 pairs of endings, and has a work of separation of 2.55 J/m² for this one, against its own bare slabs", "LaInO₃ ends, before relaxing and in one cell of its face, in La, O₂ at 0.4 Å, O at 0.8 Å, In₂ at 1.5 Å (the cut goes through a plane of LaO₄, and leaves it partly filled, with O₂)", "GeO₂ ends, before relaxing and in one cell of its face, in O, GeO at 0.5 Å, GeO at 1.2 Å, O at 1.6 Å", "GeO₂ is chiral, and the search may have laid it in either hand"], "other_endings": ["with LaInO₃ ending in O₂, LaO at 0.6 Å, In₂ at 1.4 Å, LaO at 2.2 Å (the cut goes through a plane of LaO₃, and leaves it partly filled, with O₂), the search's own cells rank 0.04 J/m² behind in the same DFT, and that pair was taken no further", "with LaInO₃ ending in O₂, LaO at 0.6 Å, In₂ at 1.4 Å, LaO at 2.2 Å (the cut goes through a plane of LaO₃, and leaves it partly filled, with O₂) and GeO₂ ending in O, Ge at 0.4 Å, O at 0.7 Å, O at 1.7 Å, the search's own cells rank 1.08 J/m² behind in the same DFT, and that pair was taken no further", "another pair of endings ties with the first, in this ranking or in the potential's alone, so its values could have come first"], "bonding": "shortest distance across 1.75 Å (Ge–O, the film's atom first); contacts within 1.17 times their covalent radii and 0.7 Å of both atoms' shortest: Ge–O 3.4 per nm² at 1.75–1.80 Å, O–In 3.4 per nm² at 2.07–2.20 Å, O–La 5.2 per nm² at 2.50–2.77 Å", "structure": {"cell_A": [[5.723, 0.0, 0.0], [0.0, 10.147, 0.0], [0.0, 0.0, 53.76]], "symbols": "La O O O In In O La O O O O La O In In O La O O O O La O In In O La O O O O La O In In O La O O O O La O In In O La O O O O La O In In O La O O O O La O In In O La O O O O La O In In O O O La O Ge O O O Ge Ge O O O Ge O O O Ge Ge O O O Ge O O O Ge Ge O O O Ge O O O Ge Ge O O O Ge O O O Ge Ge O O O Ge O O O Ge Ge O O O Ge O O O Ge Ge O O O Ge O O O Ge Ge O O O Ge O O O Ge Ge O O O Ge O O O Ge Ge O O", "substrate_atoms": 80, "positions_from_the_learned_potential_A": [[5.61, 0.5, 7.1], [0.74, 8.51, 7.27], [3.37, 0.25, 7.37], [4.89, 2.65, 7.7], [2.99, 2.07, 8.43], [0.01, 7.11, 8.47], [1.12, 0.95, 9.01], [2.65, 9.03, 9.23], [2.22, 3.76, 9.32], [4.75, 5.68, 9.52], [1.71, 6.88, 9.69], [4.95, 8.64, 9.76], [5.67, 3.45, 9.76], [3.94, 1.29, 10.17], [5.69, 0.26, 10.8], [2.88, 5.36, 10.61], [1.72, 9.36, 11.4], [0.08, 7.17, 11.71], [0.63, 2.09, 11.73], [4.0, 3.94, 11.84], [1.17, 5.04, 11.97], [3.5, 6.85, 12.13], [2.93, 1.81, 12.23], [4.6, 9.77, 12.52], [2.86, 8.69, 13.12], [0.0, 3.62, 13.12], [1.12, 7.6, 13.79], [2.77, 5.47, 14.07], [2.21, 0.37, 14.11], [4.6, 2.17, 14.29], [1.74, 3.33, 14.37], [5.07, 5.13, 14.55], [5.63, 0.03, 14.59], [3.98, 8.05, 14.87], [0.0, 6.96, 15.53], [2.86, 1.88, 15.53], [1.74, 5.86, 16.2], [0.09, 3.74, 16.48], [0.65, 8.78, 16.52], [3.98, 0.43, 16.69], [1.12, 1.59, 16.78], [3.52, 3.39, 16.96], [2.95, 8.44, 16.99], [4.6, 6.31, 17.28], [2.86, 5.22, 17.94], [0.0, 0.14, 17.94], [1.12, 4.12, 18.61], [2.77, 2.0, 18.89], [2.21, 7.04, 18.93], [4.6, 8.84, 19.1], [1.74, 10.0, 19.19], [5.07, 1.65, 19.36], [5.63, 6.7, 19.4], [3.98, 4.57, 19.68], [0.0, 3.48, 20.35], [2.86, 8.55, 20.35], [1.77, 2.44, 21.0], [0.07, 0.22, 21.31], [0.64, 5.29, 21.32], [4.04, 7.09, 21.44], [1.11, 8.25, 21.54], [3.48, 10.1, 21.72], [2.95, 4.99, 21.83], [4.59, 2.87, 22.09], [2.87, 1.77, 22.72], [0.03, 6.76, 22.81], [1.08, 0.84, 23.37], [2.81, 8.63, 23.66], [2.19, 3.51, 23.96], [4.59, 5.29, 23.89], [1.96, 6.43, 23.66], [5.09, 8.42, 23.93], [5.59, 3.15, 24.23], [4.16, 1.13, 24.39], [0.13, 9.98, 25.02], [2.86, 5.21, 25.13], [2.03, 9.46, 25.64], [0.62, 1.63, 26.39], [3.9, 3.68, 26.24], [2.97, 1.29, 26.39], [3.89, 7.07, 46.66], [2.53, 1.32, 45.77], [1.04, 6.55, 46.66], [2.97, 9.8, 45.44], [5.66, 8.81, 45.32], [5.4, 7.15, 45.76], [4.44, 9.69, 44.45], [5.09, 6.23, 44.28], [2.19, 7.12, 44.22], [3.97, 9.01, 42.93], [2.56, 7.96, 42.75], [1.12, 8.87, 42.43], [3.0, 6.86, 41.46], [0.05, 6.09, 41.16], [0.59, 9.52, 40.9], [4.44, 6.98, 40.46], [4.99, 8.61, 40.2], [2.01, 9.41, 39.89], [3.93, 6.34, 38.91], [2.52, 0.28, 38.57], [1.11, 6.34, 38.22], [3.0, 9.39, 37.25], [0.05, 8.62, 36.94], [0.59, 6.98, 36.69], [4.44, 9.51, 36.25], [4.99, 6.08, 35.98], [2.01, 6.87, 35.67], [3.93, 8.88, 34.7], [2.52, 7.89, 34.36], [1.11, 8.87, 34.01], [3.0, 6.86, 33.04], [0.05, 6.09, 32.73], [0.59, 9.52, 32.47], [4.45, 7.0, 32.08], [4.97, 8.62, 31.79], [1.92, 9.48, 31.35], [4.05, 6.33, 30.52], [2.6, 0.15, 29.98], [1.41, 6.44, 29.5], [3.12, 8.94, 28.94], [5.11, 7.09, 27.67], [0.9, 6.17, 27.84], [4.68, 8.67, 28.23], [0.35, 4.48, 27.79], [2.09, 6.38, 26.64], [3.89, 2.0, 46.66], [2.53, 6.39, 45.77], [1.04, 1.48, 46.66], [2.97, 4.73, 45.44], [5.66, 3.74, 45.32], [5.4, 2.08, 45.76], [4.44, 4.62, 44.45], [5.09, 1.16, 44.28], [2.19, 2.05, 44.22], [3.97, 3.94, 42.93], [2.56, 2.88, 42.75], [1.12, 3.8, 42.43], [3.0, 1.78, 41.46], [0.05, 1.01, 41.16], [0.59, 4.44, 40.9], [4.44, 1.9, 40.46], [4.99, 3.54, 40.2], [2.01, 4.33, 39.89], [3.93, 1.27, 38.91], [2.52, 5.36, 38.57], [1.11, 1.26, 38.22], [3.0, 4.32, 37.25], [0.05, 3.55, 36.94], [0.59, 1.91, 36.69], [4.44, 4.44, 36.25], [4.99, 1.0, 35.98], [2.01, 1.8, 35.67], [3.93, 3.8, 34.7], [2.52, 2.82, 34.36], [1.11, 3.8, 34.01], [3.0, 1.78, 33.04], [0.05, 1.01, 32.73], [0.59, 4.44, 32.47], [4.42, 1.87, 32.05], [5.02, 3.5, 31.72], [2.0, 4.39, 31.42], [3.95, 1.06, 30.58], [2.64, 5.38, 30.15], [0.19, 9.63, 29.04], [3.16, 4.35, 28.83], [4.64, 2.09, 28.35], [0.25, 0.98, 28.03], [4.49, 3.8, 27.89], [4.73, 9.83, 26.87], [1.85, 1.33, 28.83]], "relaxed_positions_A": [[5.61, 0.5, 7.1], [0.74, 8.51, 7.27], [3.37, 0.25, 7.37], [4.89, 2.65, 7.7], [2.99, 2.07, 8.43], [0.01, 7.11, 8.47], [1.12, 0.95, 9.01], [2.65, 9.03, 9.23], [2.22, 3.76, 9.32], [4.75, 5.68, 9.52], [1.71, 6.88, 9.69], [4.95, 8.64, 9.76], [5.67, 3.45, 9.76], [3.94, 1.29, 10.17], [5.69, 0.26, 10.8], [2.88, 5.36, 10.61], [1.72, 9.36, 11.4], [0.08, 7.17, 11.71], [0.63, 2.09, 11.73], [4.0, 3.94, 11.84], [1.17, 5.04, 11.97], [3.5, 6.85, 12.13], [2.93, 1.81, 12.23], [4.6, 9.77, 12.52], [2.86, 8.69, 13.12], [0.0, 3.62, 13.12], [1.12, 7.6, 13.79], [2.77, 5.47, 14.07], [2.21, 0.37, 14.11], [4.6, 2.17, 14.29], [1.74, 3.33, 14.37], [5.07, 5.13, 14.55], [5.63, 0.03, 14.59], [3.98, 8.05, 14.87], [0.0, 6.96, 15.53], [2.86, 1.88, 15.53], [1.74, 5.86, 16.2], [0.09, 3.74, 16.48], [0.65, 8.78, 16.52], [3.98, 0.43, 16.69], [1.12, 1.59, 16.78], [3.52, 3.39, 16.96], [2.95, 8.44, 16.99], [4.6, 6.31, 17.28], [2.86, 5.22, 17.94], [0.0, 0.14, 17.94], [1.12, 4.12, 18.61], [2.77, 2.0, 18.89], [2.21, 7.04, 18.93], [4.6, 8.84, 19.1], [1.74, 10.0, 19.19], [5.07, 1.65, 19.36], [5.63, 6.7, 19.4], [3.98, 4.57, 19.68], [0.0, 3.48, 20.35], [2.86, 8.55, 20.35], [1.75, 2.44, 21.03], [0.08, 0.21, 21.28], [0.63, 5.27, 21.35], [4.04, 7.1, 21.47], [1.12, 8.25, 21.58], [3.49, 10.08, 21.74], [2.96, 4.99, 21.8], [4.57, 2.86, 22.09], [2.87, 1.75, 22.72], [0.02, 6.76, 22.84], [1.1, 0.81, 23.38], [2.81, 8.62, 23.66], [2.21, 3.45, 24.05], [4.59, 5.27, 23.9], [1.96, 6.42, 23.69], [5.07, 8.36, 24.02], [5.61, 3.15, 24.19], [4.17, 1.11, 24.39], [0.11, 9.97, 25.02], [2.87, 5.21, 25.14], [2.03, 9.48, 25.67], [0.6, 1.66, 26.4], [3.95, 3.72, 26.27], [2.94, 1.35, 26.32], [3.87, 7.09, 46.66], [2.51, 1.34, 45.77], [1.02, 6.57, 46.66], [2.95, 9.82, 45.44], [5.64, 8.83, 45.32], [5.38, 7.17, 45.76], [4.42, 9.71, 44.45], [5.07, 6.25, 44.28], [2.17, 7.14, 44.22], [3.95, 9.03, 42.93], [2.54, 7.97, 42.75], [1.09, 8.89, 42.43], [2.98, 6.88, 41.46], [0.03, 6.11, 41.16], [0.57, 9.54, 40.9], [4.42, 7.0, 40.46], [4.97, 8.63, 40.2], [1.99, 9.43, 39.89], [3.91, 6.36, 38.91], [2.49, 0.3, 38.57], [1.09, 6.36, 38.22], [2.98, 9.41, 37.25], [0.03, 8.64, 36.95], [0.57, 7.0, 36.69], [4.42, 9.53, 36.25], [4.97, 6.09, 35.98], [1.99, 6.89, 35.67], [3.91, 8.89, 34.7], [2.49, 7.91, 34.36], [1.09, 8.89, 34.01], [2.98, 6.88, 33.04], [0.03, 6.11, 32.73], [0.57, 9.54, 32.47], [4.43, 7.01, 32.07], [4.94, 8.64, 31.82], [1.91, 9.49, 31.38], [4.05, 6.31, 30.53], [2.56, 0.13, 29.97], [1.41, 6.46, 29.54], [3.12, 8.9, 29.01], [5.09, 7.09, 27.7], [0.88, 6.17, 27.88], [4.67, 8.67, 28.25], [0.35, 4.48, 27.96], [2.07, 6.34, 26.67], [3.87, 2.01, 46.66], [2.51, 6.41, 45.77], [1.02, 1.5, 46.66], [2.95, 4.75, 45.44], [5.64, 3.76, 45.32], [5.38, 2.1, 45.76], [4.42, 4.64, 44.45], [5.07, 1.17, 44.28], [2.17, 2.07, 44.22], [3.95, 3.95, 42.93], [2.54, 2.9, 42.75], [1.09, 3.82, 42.43], [2.98, 1.8, 41.46], [0.03, 1.03, 41.16], [0.57, 4.46, 40.9], [4.42, 1.92, 40.46], [4.97, 3.56, 40.2], [1.99, 4.35, 39.89], [3.91, 1.28, 38.91], [2.49, 5.37, 38.57], [1.09, 1.28, 38.22], [2.98, 4.34, 37.25], [0.03, 3.57, 36.95], [0.57, 1.93, 36.69], [4.42, 4.46, 36.25], [4.97, 1.02, 35.98], [1.99, 1.82, 35.67], [3.91, 3.82, 34.7], [2.49, 2.84, 34.36], [1.09, 3.82, 34.01], [2.98, 1.8, 33.04], [0.03, 1.03, 32.73], [0.57, 4.46, 32.47], [4.4, 1.88, 32.03], [4.99, 3.51, 31.74], [1.99, 4.4, 31.45], [3.92, 1.04, 30.59], [2.63, 5.37, 30.15], [0.19, 9.62, 29.07], [3.14, 4.31, 28.88], [4.63, 2.09, 28.39], [0.23, 0.97, 28.02], [4.5, 3.78, 27.93], [4.72, 9.86, 26.92], [1.84, 1.3, 28.82]], "largest_force_eV_per_A": 0.057}, "notes_on_the_results": {"warnings": ["LaInO₃'s bare levels, and so the dipole, are those of its partly filled plane, and may be far from a real surface's. So may the line-up, where the crystals hardly bond.", "The joined cell has rearranged, moving an atom of O in GeO₂ by 2.1 Å, and another search could end elsewhere.", "Alone, the slab of GeO₂ has rearranged, moving an atom of O by 2.2 Å. Its bare levels are that slab's, and the work is measured against it.", "The joined cell is the search's own, and wasn't started again from the lower bare film, so it may not be the lowest. A lower one would have a higher work, and could have another line-up and dipole.", "The comparison with measurements had each search's own bare slabs and joined cell, so it doesn't test a work that is found this way."]}, "run_times": ["structure search with the learned potential PET-MAD and D3 (170 atoms): 871 s on 16 vCPUs (AMD EPYC).", "r²SCAN+rVV10 potentials and edges of a bulk crystal in our DFT code, 2 runs (9 to 20 atoms): 4 to 13 s each on 16 vCPUs (AMD EPYC).", "HSE06 band edges of a bulk crystal in our DFT code (20 atoms): 16 s on 60 vCPUs (AMD EPYC).", "HSE06 band edges of a bulk crystal in our DFT code (9 atoms): 9 s on 16 vCPUs (AMD EPYC).", "r²SCAN+rVV10 relaxation of a slab in our DFT code, 7 runs (80 to 170 atoms): 61 to 546 s each on 16 vCPUs (AMD EPYC, Intel Xeon).", "r²SCAN+rVV10 single point of a slab in our DFT code, 7 runs (80 to 170 atoms): 38 to 142 s each on 16 vCPUs (AMD EPYC, Intel Xeon).", "r²SCAN+rVV10 relaxation of the film that starts from the table's slab in our DFT code (90 atoms): 95 s on 16 vCPUs (Intel Xeon).", "r²SCAN+rVV10 single point of the film that starts from the table's slab in our DFT code (90 atoms): 63 s on 16 vCPUs (Intel Xeon).", "HSE06 band edges of LaInO₃, at listed points and over the zone, in our DFT code (20 atoms): 24 s on 16 vCPUs (Intel Xeon).", "HSE06 band edges of GeO₂, at listed points and over the zone, in our DFT code (9 atoms): 12 s on 16 vCPUs (Intel Xeon)."]}